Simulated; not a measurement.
{"formula": "PtIn4Ga", "space_group": "I4_1/amd", "property": "Bader charges", "method": {"name": "r²SCAN, with Bader's analysis of the density", "program": "our DFT code", "known_error": "In our tests on over 100 crystals, our DFT code's and VASP's mean charges of an element differed by 0.01 e in the median, and by about 0.3 e at most, in perchlorates, where our DFT code's match a calculation with all the electrons."}, "notes": ["A Bader charge is not an oxidation state: in a salt it's usually smaller, and in an alloy it also counts how the atoms share the space.", "Our own script averages the atoms' charges, and gives any maximum of the density on a bond between two like atoms of a non-metal or metalloid to those atoms.", "Electrons between the atoms, as in an electride, count as an atom's unless the density has a maximum there.", "The values leave out spin–orbit coupling."], "structure": {"origin_choice": 2, "cell": {"a": 6.511, "c": 13.039}, "sites": [["Pt", "4a", 0, 0.75, 0.125], ["In", "16f", 0.2407, 0, 0], ["Ga", "4b", 0, 0.25, 0.375]], "relaxed_in": "r²SCAN", "starting_structure": "a guess, made by putting other elements into another crystal's structure, and relaxing or resizing it with learned potentials"}, "values": {"mean_charges_e": {"Pt": -1.3, "In": 0.44, "Ga": -0.47}, "mean_basin_volumes_Å3": {"Pt": 25.9, "In": 22.7, "Ga": 21.6}}, "ground_state": {"method": "r²SCAN", "program": "our DFT code", "energy_above_hull_meV_per_atom": 5, "magnetic_order": "none"}, "run_times": {"this_property": ["Our DFT code, r²SCAN single point with Bader charges (12 atoms, 392 k-points): 40 s on 4 vCPUs (AMD EPYC)."]}}